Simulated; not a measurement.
{"series": "The 180° wall on (010), with the tetragonal pattern kept and the polar layers in register, moving so that each oxygen stays within its own tetrahedron of cations, in HfO₂, with a vacancy of O, neutral, at (0.25, 0.25, 0.25) of the non-polar parent's cell", "what_changes": "the biaxial strain", "about": "These values are gathered from the members' own records, and the series may have further members that aren't given here. A pair of members is compared in the methods that have both. The methods disagree on it if two put it in opposite orders, each by more than any stated margin, and it's otherwise too close to tell if one is within that margin. Signs are counted likewise. A percentage is null where the mean size is within the margin. Agreement between methods doesn't show that they're right.", "quantities": [{"quantity": "the defect's binding energy to the wall, in eV", "methods_and_checks": ["Plane-wave PAW DFT at 0 K in the DFT code. The structures are r²SCAN+rVV10's, and the other methods are single points on those, scaled to their own lattices. No measured binding energy was found. In cells of 1.5 to 2.25 times the area, those of 54 cases in wurtzites changed on average by 7% of their mean size (one more took another form), three in PbTiO₃ by 27% and nine in HfO₂ by 23%."], "members": [{"member": "−1%"}, {"member": "0%"}]}, {"quantity": "the barrier of the step through the defect, as the mean of its two directions, less the clean wall's, in eV", "methods_and_checks": ["Plane-wave PAW DFT at 0 K in the DFT code. The structures are r²SCAN+rVV10's, and the other methods are single points on those, scaled to their own lattices. These barriers are for a periodic cell, and none has been checked against a measurement. In AlN eight defects' effects on one changed by 100% of their mean size, on average, in a cell of twice the area."], "members": [{"member": "−1%", "note": "The LDA's value may leave out a well halfway through the step.", "r²SCAN+rVV10": 0.003, "r²SCAN": 0.001, "PBEsol": 0.016, "LDA": 0.014, "HSE06": 0.01}, {"member": "0%", "note": "The LDA's value may leave out a well halfway through the step.", "r²SCAN+rVV10": 0.004, "r²SCAN": 0.0, "PBEsol": 0.018, "LDA": 0.022, "HSE06": 0.005}], "agreement": {"margin": 0.02, "all methods": {"on_each_member's_sign": {"agree": 0, "disagree": 0, "too_close_to_tell": 2}, "on_each_pair's_order": {"agree": 0, "disagree": 0, "too_close_to_tell": 1}}, "r²SCAN against r²SCAN+rVV10": {"on_each_member's_sign": {"agree": 0, "disagree": 0, "too_close_to_tell": 2}, "on_each_pair's_order": {"agree": 0, "disagree": 0, "too_close_to_tell": 1}, "mean_difference": -0.003, "mean_absolute_difference_as_percent_of_the_mean_size": null, "mean_absolute_difference_in_changes_between_members_as_percent_of_their_mean_size": null}, "PBEsol against r²SCAN+rVV10": {"on_each_member's_sign": {"agree": 0, "disagree": 0, "too_close_to_tell": 2}, "on_each_pair's_order": {"agree": 0, "disagree": 0, "too_close_to_tell": 1}, "mean_difference": 0.0135, "mean_absolute_difference_as_percent_of_the_mean_size": null, "mean_absolute_difference_in_changes_between_members_as_percent_of_their_mean_size": null}, "LDA against r²SCAN+rVV10": {"on_each_member's_sign": {"agree": 0, "disagree": 0, "too_close_to_tell": 2}, "on_each_pair's_order": {"agree": 0, "disagree": 0, "too_close_to_tell": 1}, "mean_difference": 0.0145, "mean_absolute_difference_as_percent_of_the_mean_size": null, "mean_absolute_difference_in_changes_between_members_as_percent_of_their_mean_size": null}, "HSE06 against r²SCAN+rVV10": {"on_each_member's_sign": {"agree": 0, "disagree": 0, "too_close_to_tell": 2}, "on_each_pair's_order": {"agree": 0, "disagree": 0, "too_close_to_tell": 1}, "mean_difference": 0.004, "mean_absolute_difference_as_percent_of_the_mean_size": null, "mean_absolute_difference_in_changes_between_members_as_percent_of_their_mean_size": null}}}, {"quantity": "the highest climb to pass the defect, in the harder direction, less the clean wall's barrier, in eV", "methods_and_checks": ["Plane-wave PAW DFT at 0 K in the DFT code. The structures are r²SCAN+rVV10's, and the other methods are single points on those, scaled to their own lattices. These barriers are for a periodic cell, and none has been checked against a measurement. In AlN eight defects' effects on one changed by 100% of their mean size, on average, in a cell of twice the area."], "members": [{"member": "−1%", "note": "The LDA's value may leave out a well halfway through the step.", "r²SCAN+rVV10": 0.071, "r²SCAN": 0.067, "PBEsol": 0.086, "LDA": 0.086, "HSE06": 0.077}, {"member": "0%", "note": "The LDA's value may leave out a well halfway through the step.", "r²SCAN+rVV10": 0.056, "r²SCAN": 0.048, "PBEsol": 0.072, "LDA": 0.077, "HSE06": 0.054}], "agreement": {"margin": 0.02, "all methods": {"on_each_member's_sign": {"agree": 2, "disagree": 0}, "on_each_pair's_order": {"agree": 0, "disagree": 0, "too_close_to_tell": 1}}, "r²SCAN against r²SCAN+rVV10": {"on_each_member's_sign": {"agree": 2, "disagree": 0}, "on_each_pair's_order": {"agree": 0, "disagree": 0, "too_close_to_tell": 1}, "mean_difference": -0.006, "mean_absolute_difference_as_percent_of_the_mean_size": 9.4, "mean_absolute_difference_in_changes_between_members_as_percent_of_their_mean_size": null}, "PBEsol against r²SCAN+rVV10": {"on_each_member's_sign": {"agree": 2, "disagree": 0}, "on_each_pair's_order": {"agree": 0, "disagree": 0, "too_close_to_tell": 1}, "mean_difference": 0.0155, "mean_absolute_difference_as_percent_of_the_mean_size": 24.4, "mean_absolute_difference_in_changes_between_members_as_percent_of_their_mean_size": null}, "LDA against r²SCAN+rVV10": {"on_each_member's_sign": {"agree": 2, "disagree": 0}, "on_each_pair's_order": {"agree": 0, "disagree": 0, "too_close_to_tell": 1}, "mean_difference": 0.018, "mean_absolute_difference_as_percent_of_the_mean_size": 28.3, "mean_absolute_difference_in_changes_between_members_as_percent_of_their_mean_size": null}, "HSE06 against r²SCAN+rVV10": {"on_each_member's_sign": {"agree": 2, "disagree": 0}, "on_each_pair's_order": {"agree": 0, "disagree": 0, "too_close_to_tell": 1}, "mean_absolute_difference_as_percent_of_the_mean_size": 6.3, "mean_absolute_difference_in_changes_between_members_as_percent_of_their_mean_size": null}}}]}